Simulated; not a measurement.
{"subject": "Segregation of Ga to the Σ9 (221)[1-10] symmetric tilt boundary of Al (fcc)", "series": ["Guests at the Σ9 (221)[1-10] symmetric tilt boundary of Al (fcc), in which the guest changes", "Ga at the grain boundaries of Al (fcc), in which the boundary changes", "Ga at the Σ9 (221)[1-10] symmetric tilt boundary of fcc metals, in which the host changes"], "method": "Plane-wave PAW r²SCAN, at a cutoff of 360 eV, with no spin–orbit coupling, zero-point energy or entropy. The periodic cell has 160 sites and one guest for every 0.96 nm² of the boundary, 10.2 Å from its images. Its size is fixed, and its second boundary, whose atoms are held, is 13.7 Å away. The learned potential PET-MAD proposed forms at the boundary from 21 starts. r²SCAN relaxed 6 of those forms, mostly the likeliest to be lowest. The perfect crystal, in a cell of 256 sites, was searched likewise. The starts had the guest both on sites and in holes, and an atom that it replaces goes to the perfect crystal. A guest beside a vacancy wasn't tried, and a large one may lie lower there. Relaxations ran to 0.015 eV/Å, looser than the program's default, on 4 k-points with a Gaussian smearing of 0.25 eV. Each energy is a single point on 22 k-points, at a smearing of 0.15 eV, with a search for lower electronic states, extrapolated to no smearing. In those the program solves a few k-points and interpolates to the rest, which isn't its default, and the search's trials take a coarser mesh. The other cells' meshes are about as dense. The other methods are such single points on r²SCAN's lowest structures, scaled to their own volume of Al: PBEsol (300 eV, lengths × 1.0048) and RPBE (300 eV, lengths × 1.0177). Neighbours are an element's atoms up to 1.25 times as far as its nearest. A Bader charge is left out where the program warned that the basins are ill-defined. A segregation energy is a form's energy less that of the guest's lowest form in the perfect crystal, so a negative one means that the boundary binds it. Whether the guest would dissolve or precipitate isn't tested.", "known_errors": "In our tests on 14 cases in metals, twice the area moved the lowest segregation energy by 0.04 eV on average (6% of the mean size, and at most 0.20 eV), and the change in the work of separation by 0.05 eV on average (5% of the mean size, and at most 0.39 eV). Harder searches on other potentials found a form over 0.05 eV lower, in the bulk or at the boundary, in none of 40 random cases, and on the faces in 1 of 40.", "lab_check": "This sort missed its lab check, of segregation energies in metals. Differences between guests' enthalpies in one metal were off by 0.43 eV, or 139% of their measured size. The median of three of our higher-energy boundaries stood for a polycrystal. Ours is the lowest site's energy at 0 K, while a measurement is made hot, and averages over many sites.", "clean_boundary": {"method": "r²SCAN", "crystal": "fcc", "sigma": 9, "disorientation_deg": 38.94, "energy_J_m2": 0.585, "excess_volume_A": 0.42, "work_of_separation_J_m2": 1.55, "roomiest_hole_radius_A": 2.22, "roomiest_hole_radius_in_the_bulk_A": 2.0, "repeat_in_coincidence_cells": 1, "found_by": "A search of 1,382 trials on interatomic potentials, ranked by the learned PET-MAD, varied the grains' slide, the boundary's number of atoms and its repeat, at the crystal's composition. r²SCAN relaxed the lowest candidates, and this is the lowest of those that ended soundly, or the simplest that ties with it. Another form lies within 3% of its energy."}, "in_the_perfect_crystal": [{"form": "in place of Al", "r²SCAN": {"site_without_the_guest": {"neighbours": "12 Al at a mean 2.82 Å", "Voronoi_volume_A3": 15.9}, "guest_to_neighbours_A": {"Al": [2.83, 2.83, 2.83, 2.83, 2.83, 2.83, 2.83, 2.83, 2.83, 2.83, 2.83, 2.83]}, "guest_Voronoi_volume_A3": 16.1, "largest_move_of_the_host_A": 0.01}}], "at_the_boundary": [{"form": "in place of Al, 0.6 Å from the plane", "such_places_per_nm2": 8.36, "r²SCAN": {"site_without_the_guest": {"neighbours": "10 Al at a mean 2.79 Å", "Voronoi_volume_A3": 16.9}, "guest_to_neighbours_A": {"Al": [2.65, 2.75, 2.75, 2.79, 2.79, 2.79, 2.83, 2.83, 2.83, 2.84]}, "guest_Voronoi_volume_A3": 16.9, "largest_move_of_the_host_A": 0.04, "segregation_energy_eV": -0.22}}, {"form": "in place of Al, 1.2 Å from the plane (the roomiest site)", "such_places_per_nm2": 8.36, "r²SCAN": {"site_without_the_guest": {"neighbours": "10 Al at a mean 2.80 Å", "Voronoi_volume_A3": 17.5}, "guest_to_neighbours_A": {"Al": [2.65, 2.74, 2.74, 2.8, 2.82, 2.82, 2.83, 2.84, 2.89, 2.89]}, "guest_Voronoi_volume_A3": 17.5, "largest_move_of_the_host_A": 0.04, "segregation_energy_eV": -0.21}}, {"form": "in place of Al, 2.5 Å from the plane", "such_places_per_nm2": 8.36, "r²SCAN": {"site_without_the_guest": {"neighbours": "11 Al at a mean 2.82 Å", "Voronoi_volume_A3": 17.0}, "guest_to_neighbours_A": {"Al": [2.77, 2.78, 2.79, 2.79, 2.84, 2.84, 2.85, 2.85, 2.88, 2.88, 2.89]}, "guest_Voronoi_volume_A3": 17.1, "largest_move_of_the_host_A": 0.04, "segregation_energy_eV": -0.1}}, {"form": "in place of Al, 1.8 Å from the plane", "such_places_per_nm2": 8.36, "r²SCAN": {"site_without_the_guest": {"neighbours": "11 Al at a mean 2.84 Å", "Voronoi_volume_A3": 17.2}, "guest_to_neighbours_A": {"Al": [2.77, 2.78, 2.82, 2.83, 2.84, 2.84, 2.87, 2.88, 2.88, 2.91, 2.91]}, "guest_Voronoi_volume_A3": 17.4, "largest_move_of_the_host_A": 0.04, "segregation_energy_eV": -0.09}}, {"form": "in place of Al, 3.9 Å from the plane", "such_places_per_nm2": 8.36, "r²SCAN": {"site_without_the_guest": {"neighbours": "12 Al at a mean 2.83 Å", "Voronoi_volume_A3": 16.1}, "guest_to_neighbours_A": {"Al": [2.8, 2.82, 2.82, 2.83, 2.83, 2.84, 2.84, 2.86, 2.86, 2.86, 2.87, 2.87]}, "guest_Voronoi_volume_A3": 16.2, "largest_move_of_the_host_A": 0.03, "segregation_energy_eV": -0.02}}, {"form": "in place of Al, 3.2 Å from the plane (the tightest site)", "such_places_per_nm2": 8.36, "r²SCAN": {"site_without_the_guest": {"neighbours": "12 Al at a mean 2.82 Å", "Voronoi_volume_A3": 15.8}, "guest_to_neighbours_A": {"Al": [2.78, 2.79, 2.79, 2.81, 2.83, 2.83, 2.83, 2.83, 2.85, 2.85, 2.87, 2.87]}, "guest_Voronoi_volume_A3": 16.0, "largest_move_of_the_host_A": 0.04, "segregation_energy_eV": -0.02}}], "lowest_form": {"segregation_energy_eV": {"r²SCAN": -0.22, "PBEsol": -0.16, "RPBE": -0.15}, "agreement": "The methods agree on the sign. In r²SCAN, PBEsol and RPBE the boundary binds the guest. They span 0.07 eV, or 32% of the largest."}, "cohesion": {"method": "The cell is parted at the weakest cut that was found for the clean boundary (others may be as weak) by 13 Å of vacuum, with a dipole correction, and relaxed. The change in the work of separation is the guest's energy on the faces less that in its lowest form at the boundary (Rice and Wang's measure), so a positive one strengthens it and a negative one embrittles it. This is ideal brittle parting, with no plasticity, and it matters only as far as the guest gathers there. r²SCAN relaxed 5 of the potential's forms on the faces.", "lab_check": "This sort passed its lab check, of the sign of a guest's effect on cohesion in metals. Most of those measurements are loose, and the size of the change is unchecked.", "with_the_guest_in_its_lowest_form_on_or_just_under_either_face": {"form": "in place of Al, 0.2 Å beyond the outermost plane of a face", "r²SCAN": {"site_without_the_guest": {"neighbours": "7 Al at a mean 2.79 Å"}, "guest_to_neighbours_A": {"Al": [2.77, 2.78, 2.78, 2.83, 2.83, 2.85, 2.85]}, "largest_move_of_the_host_A": 0.2, "guest_Bader_charge_e": -0.59, "change_in_work_function_eV": 0.04, "segregation_energy_eV": -0.42}, "change_in_work_of_separation_eV_per_guest": {"r²SCAN": -0.2, "PBEsol": -0.19, "RPBE": -0.28}, "at_this_coverage": {"r²SCAN": {"J_m2": -0.03, "percent_of_the_clean_work": -2.2}}, "agreement": "The methods agree on the sign. In r²SCAN, PBEsol and RPBE it lowers the work of separation of the boundary. They span 0.09 eV, or 32% of the largest."}, "with_the_guest_left_where_that_cut_finds_it": "the same form"}, "structure": {"about": "The lowest form at the boundary, relaxed in r²SCAN, in Å, from the guest outwards. The boundary is normal to z.", "cell": [[5.649, 8.474, 0.0], [-5.649, 8.474, 0.0], [0.0, 0.0, 27.466]], "atoms": "Ga 0.00 0.00 0.00; Al 0.00 1.92 1.83; Al -1.42 -2.27 -0.62; Al 1.41 -2.27 -0.62; Al 1.41 1.47 -1.91; Al -1.41 1.47 -1.91; Al 0.00 -0.90 -2.65; Al -1.42 -0.50 2.39; Al 1.42 -0.50 2.40; Al 2.83 0.00 0.00; Al -2.84 0.00 0.00; Al -2.82 1.93 1.85; Al 2.83 1.93 1.85; Al 2.82 -0.90 -2.64; Al -2.82 -0.90 -2.63; Al 0.00 3.78 -1.21; Al 0.00 -2.80 3.11; Al 0.00 0.93 4.44; Al -1.41 4.20 1.20; Al 1.41 4.20 1.20; Al -1.41 -4.25 1.20; Al 1.42 -4.25 1.20; Al -1.41 -3.27 -3.24; Al 1.41 -3.27 -3.24; Al -1.41 0.52 -4.59; Al 1.41 0.52 -4.59; Al 0.00 -4.69 -1.20; Al 0.00 2.87 -3.93; Al -2.82 3.77 -1.20; Al 2.82 3.77 -1.20; Al 4.24 1.47 -1.90; Al -4.24 1.47 -1.90; Al 4.24 -0.50 2.39; Al -4.24 -0.50 2.39; Al -2.82 -2.80 3.11; Al 2.83 -2.80 3.11; Al -1.41 3.31 3.85; Al 1.41 3.31 3.85; Al -2.82 0.93 4.45; Al 2.83 0.93 4.45; Al -1.41 -1.40 5.14; Al 1.42 -1.40 5.14; Al 0.00 -1.86 -5.26; Al -2.82 2.87 -3.92; Al 2.83 2.87 -3.92; Al 5.65 0.00 0.00; Al -2.82 -1.86 -5.25; Al 2.83 -1.86 -5.26; Al -4.24 0.52 -4.59; Al 4.24 0.52 -4.59; Al -1.41 5.20 -3.24; Al 1.41 5.20 -3.24; Al 1.41 6.19 -0.61; Al -1.42 6.19 -0.61; Al 0.00 5.67 3.11; Al -1.41 -5.16 3.85; Al 1.41 -5.16 3.85; Al 0.00 -6.54 1.84; Al -4.23 -1.40 5.13; Al 4.24 -1.40 5.13; Al 0.00 -5.61 -3.92; Al 0.00 1.91 -6.60; Al 0.00 -3.74 5.81; Al -1.41 2.36 6.48; Al 1.42 2.36 6.48; Al 0.01 0.01 7.14; Al -1.41 -4.21 -5.92; Al 1.42 -4.21 -5.92; Al -1.41 -0.44 -7.25; Al 1.42 -0.44 -7.26; Al -2.82 1.91 -6.59; Al 2.83 1.91 -6.59; Al -1.41 4.26 -5.92; Al 1.42 4.26 -5.92; Al -2.82 -3.75 5.81; Al 2.83 -3.75 5.81; Al 0.00 4.73 5.81; Al -2.82 0.01 7.14; Al 2.83 0.01 7.14; Al 0.00 7.57 -2.63; Al -1.41 -2.34 7.81; Al 1.42 -2.34 7.81; Al 0.01 -2.82 -7.92; Al -4.23 -0.44 -7.25; Al 4.24 -0.44 -7.25; Al 0.00 6.61 -5.25; Al 0.00 -7.54 4.45; Al -2.81 -2.82 -7.92; Al 2.83 -2.82 -7.92; Al -1.41 -6.12 6.48; Al 1.42 -6.12 6.48; Al -5.64 0.01 7.14; Al 0.01 3.78 8.48; Al 0.01 -6.56 -6.59; Al -1.40 3.31 -8.59; Al 1.42 3.31 -8.59; Al 0.01 0.98 -9.28; Al -1.40 1.41 9.15; Al 1.42 1.41 9.14; Al 0.01 -4.69 8.48; Al -2.82 3.78 8.47; Al 2.83 3.78 8.47; Al 0.01 5.66 -7.92; Al -2.81 0.98 -9.27; Al 2.84 0.98 -9.27; Al 0.01 -0.93 9.82; Al -1.41 6.13 7.81; Al 1.42 6.13 7.81; Al -1.40 -1.40 -9.87; Al 1.42 -1.40 -9.87; Al -1.40 -5.17 -8.59; Al 1.42 -5.17 -8.59; Al -4.23 1.41 9.14; Al 4.25 1.41 9.14; Al -2.82 -0.93 9.82; Al 2.83 -0.93 9.82; Al -4.23 -1.40 -9.87; Al 4.25 -1.40 -9.87; Al -1.40 -3.26 10.50; Al 1.42 -3.27 10.50; Al 0.01 -3.77 -10.61; Al 0.01 2.83 11.10; Al -2.81 -3.77 -10.61; Al 0.01 4.71 -10.61; Al 2.84 -3.77 -10.61; Al -1.40 2.40 -11.32; Al 1.43 2.40 -11.32; Al -2.81 2.83 11.10; Al 2.84 2.83 11.10; Al -1.40 5.21 10.50; Al 1.42 5.21 10.50; Al 0.01 -0.03 -11.88; Al 0.01 -7.49 -9.27; Al -1.40 0.47 11.84; Al 1.42 0.47 11.84; Al -2.81 -0.03 -11.88; Al 2.84 -0.03 -11.88; Al 0.01 7.54 9.82; Al 0.01 -5.64 11.10; Al -4.23 0.47 11.84; Al 4.25 0.47 11.84; Al 0.01 -1.84 12.56; Al -1.40 -2.31 -12.52; Al 1.43 -2.31 -12.52; Al -1.40 -6.07 -11.32; Al 1.43 -6.07 -11.32; Al -2.81 -1.84 12.56; Al 2.84 -1.84 12.56; Al -1.40 4.21 13.11; Al 1.43 4.21 13.11; Al 0.01 1.93 -13.71; Al -1.40 -4.27 13.11; Al 1.43 -4.27 13.11; Al -1.40 6.16 -12.52; Al 1.43 6.16 -12.52; Al -2.81 1.93 -13.71; Al 2.84 1.93 -13.71; Al 0.01 6.64 12.56; Al 0.01 8.44 -11.88; Al 0.01 -6.55 -13.71"}, "run_times": ["relaxations with the learned potential PET-MAD, which propose the guest's sites, 3 runs (160 to 256 atoms): 123 to 264 s each on 16 vCPUs (AMD EPYC).", "r²SCAN relaxation, 19 runs (160 to 257 atoms): 36 to 94 s each on 8 vCPUs (AMD EPYC).", "r²SCAN single point, with a search for lower electronic states, in the DFT code (256 atoms): 18 s on one H200.", "r²SCAN single point, with a search for lower electronic states, in the DFT code (256 atoms): 93 s on 32 vCPUs (AMD EPYC).", "PBEsol stresses of the perfect crystal, for its lattice, in the DFT code (1 atoms): 4 s on 16 vCPUs (AMD EPYC).", "PBEsol single point, with a search for lower electronic states, in the DFT code (256 atoms): 57 s on 32 vCPUs (AMD EPYC).", "PBEsol single point, with a search for lower electronic states, in the DFT code, 3 runs (160 to 256 atoms): 17 to 22 s each on one H200.", "RPBE stresses of the perfect crystal, for its lattice, in the DFT code (1 atoms): 4 s on 16 vCPUs (AMD EPYC).", "RPBE single point, with a search for lower electronic states, in the DFT code (256 atoms): 54 s on 32 vCPUs (AMD EPYC).", "RPBE single point, with a search for lower electronic states, in the DFT code, 3 runs (160 to 256 atoms): 19 to 21 s each on one H200.", "r²SCAN single point, with a search for lower electronic states, in the DFT code (160 atoms): 19 s on one H100.", "r²SCAN single point, with a search for lower electronic states, in the DFT code, 9 runs (160 to 161 atoms): 105 to 171 s each on 16 vCPUs (AMD EPYC).", "PBEsol single point, with a search for lower electronic states, in the DFT code, 2 runs (160 atoms): 66 to 76 s each on 16 vCPUs (AMD EPYC).", "RPBE single point, with a search for lower electronic states, in the DFT code, 2 runs (160 atoms): 63 to 67 s each on 16 vCPUs (AMD EPYC)."]}